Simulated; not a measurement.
{"material": "I4/mmm Sr₄As₂O(001) on F-43m ZnSe(110)", "family": "junctions of semiconductors and insulators", "design": {"substrate": "ZnSe", "film": "Sr4As2O", "fit": 1}, "method": "One abrupt interface between two stoichiometric slabs in vacuum, at 0 K, with the film strained to the substrate. Indices are on the axes of each space group's standard setting. Each crystal was relaxed beforehand in r²SCAN+rVV10 in VASP. The learned potential PET-MAD ranked its faces and endings, and with D3 chose the arrangement, and but for magnetic metals and some other magnets set the film's thinning and inner displacements and each slab's far face, which DFT holds as they are. r²SCAN+rVV10 in our DFT code (PAW, 480 eV, dipole correction) relaxed up to 6 Å on each side of the interface, and the same atoms of each slab alone, for up to three pairs of endings. The values are those of the pair with the highest work of separation less the cost of its two cuts, which is the potential's less what the bare slabs gain in DFT. Band edges are those of the unstrained bulk crystals in HSE06, plus any spin–orbit shift from r²SCAN in VASP, lined up by the atoms' potentials in each slab's middle, and followed to the interface along any field there.", "check_against_measurements": {"summary": "The valence offsets were compared with published measurements on 103 pairs, whatever face was measured, and the conduction offsets on 40, many of them derived from measured gaps. They were 0.91 and 0.93 eV off (root mean square). Half of the valence offsets were within 0.38 eV, but 19 missed by over 1 eV, and the worst by 3.9 eV. Sorted afterwards, those with a face that is said to be made neutral by a partly filled plane, or with a warning of a field, did no better than predicting no change, and those with a gap of over 6 eV were about 1.2 eV off. The work and the dipole are unchecked. About a fifth of the library was added after this comparison: most of its magnets, ordered alloys and semimetals, every crystal of over 24 atoms, and those with Pr, Nd or a noble gas.", "properties": {"valence offset": {"bar": "missed, with a mean error in a change of 0.92 eV, against a bar of 0.35 and 1.76 for predicting no change", "least_change_taken_as_resolved": "0.95 eV"}, "conduction offset": {"bar": "missed, with a mean error in a change of 0.70 eV, against a bar of 0.35 and 1.42 for predicting no change", "least_change_taken_as_resolved": "0.95 eV"}}}, "known_limit": "Our DFT code often warns that a k-mesh, which is shifted off Γ, lacks the crystal's symmetry. For 107 bulk crystals with that warning, the HSE06 gaps were within 0.1 eV of VASP's. Its effect on the slabs is untested.", "warnings": ["Nothing tests how far the two crystals would react in time, or whether this interface could be grown. Other faces, endings or oxygen contents can give very different values."], "caution": "Some of these results are doubtful; see the notes after them.", "substrate": {"formula": "ZnSe", "space_group": "F-43m", "lattice_lengths_A": [5.645, 5.645, 5.645], "face": "(110)", "cells_in_the_ending": 1, "outer_planes_before_relaxing": "ZnSe, ZnSe at 2.0 Å", "on_the_relaxed_bare_face": "each element's outermost atom lies at a depth of 0.0 Å for Se and 0.6 Å for Zn", "hse06_gap_eV": 2.34, "r2scan_rvv10_gap_without_spin_orbit_coupling_eV": 1.87, "spin_orbit_coupling_included": true, "bare_ionisation_energy_eV": 6.18, "bare_electron_affinity_eV": 3.84}, "film": {"formula": "Sr4As2O", "space_group": "I4/mmm", "lattice_lengths_A": [4.839, 4.839, 16.302], "face": "(001)", "cells_in_the_ending": 1, "outer_planes_before_relaxing": "Sr, As at 0.6 Å, Sr₂O at 2.8 Å", "on_the_relaxed_bare_face": "each element's outermost atom lies at a depth of 0.0 Å for Sr, 0.5 Å for As and 2.6 Å for O", "note": "The lattice lengths are the unstrained crystal's, and the bare levels the strained film's.", "hse06_gap_eV": 1.75, "r2scan_rvv10_gap_without_spin_orbit_coupling_eV": 1.52, "spin_orbit_coupling_included": true, "bare_ionisation_energy_eV": 3.7, "bare_electron_affinity_eV": 1.95}, "fit": "6 cells of Sr₄As₂O(001) on 6 of ZnSe(110), with [010] along [1-1-1], in 135.2 Å² and 246 atoms; the film is strained by +1.0% and −4.8% in the plane and +1.1% along its normal", "values": {"valence_offset_eV": 1.24, "conduction_offset_eV": 0.64, "work_of_separation_J_per_m2": 0.7, "shortest_distance_across_A": 2.28, "interface_dipole_eV": -1.24, "alignment": "staggered (type II), with the lower conduction edge in ZnSe and the higher valence edge in Sr₄As₂O"}, "standard_errors": {}, "definitions": {"valence_offset_eV": "The film's valence edge less the substrate's.", "conduction_offset_eV": "The film's conduction edge less the substrate's.", "work_of_separation_J_per_m2": "The energy to part the interface into two relaxed slabs, with the film still strained.", "shortest_distance_across_A": "The shortest distance between an atom of the substrate and one of the film.", "interface_dipole_eV": "How far joining raises the film's levels against the substrate's, from where a common vacuum level puts them."}, "search": ["the learned potential PET-MAD, with D3's dispersion, relaxed 32 placings, and has a work of separation of 0.77 J/m² for this one", "ZnSe ends, before relaxing and in one cell of its face, in ZnSe, ZnSe at 2.0 Å", "Sr₄As₂O ends, before relaxing and in one cell of its face, in Sr, As at 0.6 Å, Sr₂O at 2.8 Å"], "other_endings": [], "bonding": "shortest distance across 2.28 Å (As–Zn, the film's atom first); contacts within 1.17 times their covalent radii and 0.7 Å of both atoms' shortest: As–Zn 3.0 per nm² at 2.28–2.47 Å, Sr–Se 8.1 per nm² at 2.94–3.66 Å, Sr–Zn 2.2 per nm² at 3.46–3.69 Å", "structure": {"cell_A": [[7.983, 5.645, 0.0], [-7.983, 11.289, 0.0], [0.0, 0.0, 56.0]], "symbols": "Zn Se Zn Se Zn Se Zn Se Zn Se Zn Se Zn Se Zn Se Zn Se Zn Se Zn Se Zn Se Zn Se Zn Se Zn Se Zn Se Zn Se Zn Se Zn Se Zn Se Zn Se Zn Se Zn Se Zn Se Zn Se Zn Se Zn Se Zn Se Zn Se Zn Se Zn Se Zn Se Zn Se Zn Se Zn Se Zn Se Zn Se Zn Se Zn Se Zn Se Zn Se Zn Se Zn Se Zn Se Zn Se Zn Se Zn Se Zn Se Zn Se Zn Se Zn Se Zn Se Zn Se Zn Se Zn Se Zn Se Zn Se Zn Se Zn Se Zn Se Sr As Sr Sr O As Sr Sr As Sr Sr O As Sr Sr As Sr Sr O As Sr Sr As Sr Sr O As Sr Sr As Sr Sr O As Sr Sr As Sr Sr O As Sr Sr As Sr Sr O As Sr Sr As Sr Sr O As Sr Sr As Sr Sr O As Sr Sr As Sr Sr O As Sr Sr As Sr Sr O As Sr Sr As Sr Sr O As Sr Sr As Sr Sr O As Sr Sr As Sr Sr O As Sr Sr As Sr Sr O As Sr Sr As Sr Sr O As Sr Sr As Sr Sr O As Sr Sr As Sr Sr O As Sr", "substrate_atoms": 120, "positions_from_the_learned_potential_A": [[-2.0, 8.88, 7.28], [-0.0, 10.0, 6.65], [3.99, 11.28, 8.72], [-2.0, 7.05, 8.82], [-1.99, 8.48, 10.82], [-3.99, 9.9, 10.77], [-3.99, 5.64, 12.79], [-2.0, 7.06, 12.79], [-2.0, 8.47, 14.78], [-3.99, 9.88, 14.78], [-3.99, 5.64, 16.78], [-2.0, 7.06, 16.78], [-2.0, 8.47, 18.77], [-3.99, 9.88, 18.77], [3.94, 11.25, 20.81], [-2.04, 7.03, 20.73], [-1.89, 8.41, 22.7], [-3.99, 9.76, 22.67], [-4.03, 7.51, 25.93], [-2.08, 6.95, 24.63], [-2.0, 14.53, 7.28], [-0.0, 15.65, 6.65], [-3.99, 11.28, 8.72], [-2.0, 12.7, 8.82], [-1.99, 14.12, 10.82], [3.99, 4.25, 10.77], [-3.99, 11.29, 12.79], [-2.0, 12.7, 12.79], [-2.0, 14.11, 14.78], [3.99, 4.23, 14.78], [-3.99, 11.29, 16.78], [-2.0, 12.7, 16.78], [-2.0, 14.11, 18.77], [3.99, 4.23, 18.77], [-3.96, 11.31, 20.71], [-1.95, 12.73, 20.8], [-1.82, 14.21, 22.75], [4.09, 4.26, 22.67], [-3.97, 11.74, 23.88], [-1.92, 12.65, 24.67], [1.99, 3.24, 7.28], [3.99, 4.36, 6.65], [0.0, 16.92, 8.72], [-5.99, 12.7, 8.82], [2.0, 2.83, 10.82], [0.0, 4.25, 10.77], [0.0, 0.0, 12.79], [2.0, 1.41, 12.79], [2.0, 2.82, 14.78], [0.0, 4.23, 14.78], [0.0, 0.0, 16.78], [2.0, 1.41, 16.78], [2.0, 2.82, 18.77], [0.0, 4.23, 18.77], [-7.93, 11.22, 20.85], [-5.98, 12.71, 20.78], [1.97, 2.97, 22.63], [-0.05, 4.29, 22.87], [0.37, 0.5, 25.29], [2.3, 1.83, 24.73], [1.99, 8.88, 7.28], [3.99, 10.0, 6.65], [0.0, 5.63, 8.72], [2.0, 7.05, 8.82], [2.0, 8.48, 10.82], [0.0, 9.9, 10.77], [0.0, 5.64, 12.79], [2.0, 7.06, 12.79], [2.0, 8.47, 14.78], [-0.0, 9.88, 14.78], [0.0, 5.64, 16.78], [2.0, 7.06, 16.78], [2.0, 8.47, 18.77], [-0.0, 9.88, 18.77], [-0.05, 5.64, 20.77], [1.97, 6.99, 20.68], [1.98, 8.4, 22.62], [0.03, 9.86, 22.92], [-0.89, 4.9, 25.18], [1.89, 6.96, 24.61], [-5.99, 8.88, 7.28], [-3.99, 10.0, 6.65], [0.0, 11.28, 8.72], [2.0, 12.7, 8.82], [-5.99, 8.48, 10.82], [0.0, 15.54, 10.77], [0.0, 11.29, 12.79], [2.0, 12.7, 12.79], [2.0, 14.11, 14.78], [0.0, 15.52, 14.78], [0.0, 11.29, 16.78], [2.0, 12.7, 16.78], [2.0, 14.11, 18.77], [0.0, 15.52, 18.77], [0.0, 11.24, 20.82], [1.96, 12.7, 20.78], [1.92, 14.04, 22.8], [0.1, 15.68, 23.11], [-0.04, 11.07, 25.16], [1.98, 12.56, 24.75], [-2.0, 3.24, 7.28], [-0.0, 4.36, 6.65], [3.99, 5.63, 8.72], [5.99, 7.05, 8.82], [-1.99, 2.83, 10.82], [3.99, 9.9, 10.77], [3.99, 5.64, 12.79], [5.99, 7.06, 12.79], [5.99, 8.47, 14.78], [3.99, 9.88, 14.78], [3.99, 5.64, 16.78], [5.99, 7.06, 16.78], [-2.0, 2.82, 18.77], [3.99, 9.88, 18.77], [4.02, 5.69, 20.68], [6.05, 7.0, 20.71], [-2.01, 2.9, 22.54], [3.95, 9.83, 22.8], [4.07, 6.16, 24.08], [6.07, 7.29, 24.68], [2.01, 3.96, 49.35], [-2.64, 14.77, 48.81], [4.01, 5.37, 46.62], [-4.64, 13.37, 46.54], [2.02, 3.96, 46.77], [-2.64, 14.78, 44.27], [0.69, 14.31, 43.66], [-2.64, 14.78, 41.14], [2.02, 3.96, 40.53], [-4.63, 13.37, 38.28], [4.01, 5.37, 38.28], [-2.64, 14.78, 38.28], [2.02, 3.96, 36.03], [-2.64, 14.78, 35.42], [2.02, 3.96, 32.9], [-2.64, 14.78, 32.29], [3.96, 5.4, 30.22], [-4.59, 13.45, 30.08], [1.99, 3.95, 30.44], [-2.81, 14.8, 27.92], [-0.01, 14.26, 26.5], [-3.31, 11.49, 49.35], [0.02, 11.01, 48.81], [-1.31, 12.9, 46.62], [-1.98, 9.6, 46.54], [-3.31, 11.48, 46.77], [0.02, 11.01, 44.27], [3.35, 10.55, 43.66], [0.02, 11.02, 41.14], [-3.3, 11.49, 40.53], [-1.97, 9.6, 38.28], [-1.31, 12.9, 38.28], [0.02, 11.02, 38.28], [-3.31, 11.48, 36.03], [0.02, 11.02, 35.42], [-3.3, 11.49, 32.9], [0.02, 11.02, 32.29], [-1.27, 12.85, 30.06], [-1.96, 9.61, 30.14], [-3.35, 11.5, 29.87], [-0.04, 10.94, 27.65], [3.35, 9.43, 25.82], [-0.65, 7.73, 49.35], [2.68, 7.25, 48.81], [1.35, 9.13, 46.62], [0.69, 5.84, 46.54], [-0.64, 7.72, 46.77], [2.68, 7.25, 44.27], [6.01, 6.78, 43.66], [2.68, 7.25, 41.14], [-0.64, 7.72, 40.53], [0.69, 5.84, 38.28], [1.35, 9.13, 38.28], [2.68, 7.25, 38.28], [-0.64, 7.72, 36.03], [2.68, 7.25, 35.42], [-0.64, 7.72, 32.9], [2.68, 7.25, 32.29], [1.39, 9.18, 30.09], [0.72, 5.85, 29.97], [-0.6, 7.73, 30.28], [2.78, 7.28, 28.04], [5.87, 6.6, 27.51], [6.01, 6.79, 49.35], [-6.63, 11.95, 48.81], [0.02, 2.55, 46.62], [-0.65, 16.19, 46.54], [6.01, 6.78, 46.77], [-6.63, 11.96, 44.27], [-3.31, 11.49, 43.66], [-6.63, 11.96, 41.14], [6.01, 6.78, 40.53], [-0.64, 16.19, 38.28], [0.02, 2.55, 38.28], [-6.63, 11.96, 38.28], [6.01, 6.78, 36.03], [-6.63, 11.96, 35.42], [6.01, 6.78, 32.9], [-6.63, 11.96, 32.29], [0.08, 2.51, 30.0], [-0.71, 16.06, 30.1], [6.02, 6.8, 30.1], [-6.99, 11.47, 27.67], [-3.4, 11.59, 27.27], [0.68, 14.31, 49.35], [-3.97, 8.19, 48.81], [-5.3, 10.07, 46.62], [2.02, 12.42, 46.54], [0.69, 14.31, 46.77], [-3.97, 8.19, 44.27], [-0.65, 7.72, 43.66], [-3.97, 8.19, 41.14], [0.69, 14.31, 40.53], [2.02, 12.43, 38.28], [-5.3, 10.07, 38.28], [-3.97, 8.19, 38.28], [0.69, 14.31, 36.03], [-3.97, 8.19, 35.42], [0.69, 14.31, 32.9], [-3.97, 8.19, 32.29], [-5.37, 10.06, 30.04], [2.09, 12.43, 29.6], [0.71, 14.2, 30.37], [-3.71, 8.43, 27.99], [-0.47, 7.83, 27.03], [3.35, 10.55, 49.35], [-1.31, 4.42, 48.81], [-2.64, 6.31, 46.62], [4.68, 8.66, 46.54], [3.35, 10.54, 46.77], [-1.31, 4.43, 44.27], [2.02, 3.96, 43.66], [-1.31, 4.43, 41.14], [3.35, 10.54, 40.53], [4.68, 8.66, 38.28], [-2.64, 6.31, 38.28], [-1.31, 4.43, 38.28], [3.35, 10.54, 36.03], [-1.31, 4.43, 35.42], [3.35, 10.54, 32.9], [-1.31, 4.43, 32.29], [-2.61, 6.33, 30.06], [4.67, 8.75, 30.05], [3.35, 10.63, 30.41], [-0.96, 4.47, 27.57], [2.34, 4.4, 26.65]], "relaxed_positions_A": [[-2.0, 8.88, 7.28], [-0.0, 10.0, 6.65], [3.99, 11.28, 8.72], [-2.0, 7.05, 8.82], [-1.99, 8.48, 10.82], [-3.99, 9.9, 10.77], [-3.99, 5.64, 12.79], [-2.0, 7.06, 12.79], [-2.0, 8.47, 14.78], [-3.99, 9.88, 14.78], [-3.99, 5.64, 16.78], [-2.0, 7.06, 16.78], [-2.0, 8.47, 18.77], [-3.99, 9.88, 18.77], [3.95, 11.23, 20.85], [-2.03, 7.03, 20.73], [-1.88, 8.41, 22.71], [-3.99, 9.75, 22.66], [-4.02, 7.55, 25.89], [-2.04, 7.0, 24.65], [-2.0, 14.53, 7.28], [-0.0, 15.65, 6.65], [-3.99, 11.28, 8.72], [-2.0, 12.7, 8.82], [-1.99, 14.12, 10.82], [3.99, 4.25, 10.77], [-3.99, 11.29, 12.79], [-2.0, 12.7, 12.79], [-2.0, 14.11, 14.78], [3.99, 4.23, 14.78], [-3.99, 11.29, 16.78], [-2.0, 12.7, 16.78], [-2.0, 14.11, 18.77], [3.99, 4.23, 18.77], [-3.96, 11.31, 20.72], [-1.96, 12.72, 20.78], [-1.81, 14.2, 22.74], [4.09, 4.27, 22.67], [-3.95, 11.74, 23.87], [-1.91, 12.66, 24.66], [1.99, 3.24, 7.28], [3.99, 4.36, 6.65], [0.0, 16.92, 8.72], [-5.99, 12.7, 8.82], [2.0, 2.83, 10.82], [0.0, 4.25, 10.77], [0.0, 0.0, 12.79], [2.0, 1.41, 12.79], [2.0, 2.82, 14.78], [0.0, 4.23, 14.78], [0.0, 0.0, 16.78], [2.0, 1.41, 16.78], [2.0, 2.82, 18.77], [0.0, 4.23, 18.77], [-7.93, 11.21, 20.87], [-5.98, 12.71, 20.77], [1.97, 2.98, 22.64], [-0.04, 4.31, 22.89], [0.37, 0.66, 25.44], [2.34, 1.84, 24.74], [1.99, 8.88, 7.28], [3.99, 10.0, 6.65], [0.0, 5.63, 8.72], [2.0, 7.05, 8.82], [2.0, 8.48, 10.82], [0.0, 9.9, 10.77], [0.0, 5.64, 12.79], [2.0, 7.06, 12.79], [2.0, 8.47, 14.78], [0.0, 9.88, 14.78], [0.0, 5.64, 16.78], [2.0, 7.06, 16.78], [2.0, 8.47, 18.77], [0.0, 9.88, 18.77], [-0.04, 5.64, 20.8], [1.98, 7.0, 20.68], [1.99, 8.39, 22.64], [0.04, 9.87, 22.9], [-0.95, 4.89, 25.23], [1.93, 6.99, 24.64], [-5.99, 8.88, 7.28], [-3.99, 10.0, 6.65], [0.0, 11.28, 8.72], [2.0, 12.7, 8.82], [-5.99, 8.48, 10.82], [0.0, 15.54, 10.77], [0.0, 11.29, 12.79], [2.0, 12.7, 12.79], [2.0, 14.11, 14.78], [0.0, 15.52, 14.78], [0.0, 11.29, 16.78], [2.0, 12.7, 16.78], [2.0, 14.11, 18.77], [0.0, 15.52, 18.77], [0.01, 11.24, 20.84], [1.98, 12.68, 20.75], [1.9, 14.04, 22.76], [0.1, 15.66, 23.05], [-0.04, 11.11, 25.15], [1.97, 12.59, 24.71], [-2.0, 3.24, 7.28], [-0.0, 4.36, 6.65], [3.99, 5.63, 8.72], [5.99, 7.05, 8.82], [-1.99, 2.83, 10.82], [3.99, 9.9, 10.77], [3.99, 5.64, 12.79], [5.99, 7.06, 12.79], [5.99, 8.47, 14.78], [3.99, 9.88, 14.78], [3.99, 5.64, 16.78], [5.99, 7.06, 16.78], [-2.0, 2.82, 18.77], [3.99, 9.88, 18.77], [4.03, 5.69, 20.69], [6.06, 7.02, 20.71], [-1.99, 2.9, 22.57], [3.97, 9.83, 22.83], [4.09, 6.17, 24.11], [6.12, 7.26, 24.68], [2.0, 3.96, 49.38], [-2.66, 14.77, 48.83], [3.99, 5.36, 46.65], [-4.66, 13.36, 46.56], [2.0, 3.95, 46.79], [-2.66, 14.77, 44.3], [0.67, 14.3, 43.69], [-2.66, 14.77, 41.17], [2.0, 3.95, 40.56], [-4.65, 13.36, 38.31], [3.99, 5.37, 38.31], [-2.66, 14.77, 38.3], [2.0, 3.95, 36.06], [-2.66, 14.77, 35.45], [2.0, 3.95, 32.93], [-2.66, 14.77, 32.32], [3.95, 5.39, 30.25], [-4.61, 13.44, 30.1], [1.97, 3.94, 30.46], [-2.8, 14.81, 27.92], [0.01, 14.29, 26.52], [-3.33, 11.48, 49.38], [0.0, 11.01, 48.83], [-1.33, 12.89, 46.65], [-1.99, 9.6, 46.56], [-3.32, 11.48, 46.79], [0.0, 11.01, 44.3], [3.33, 10.54, 43.69], [0.0, 11.01, 41.17], [-3.32, 11.48, 40.56], [-1.99, 9.6, 38.31], [-1.33, 12.89, 38.31], [0.0, 11.01, 38.3], [-3.32, 11.48, 36.06], [0.0, 11.01, 35.45], [-3.32, 11.48, 32.93], [0.0, 11.01, 32.32], [-1.29, 12.86, 30.09], [-1.99, 9.61, 30.18], [-3.36, 11.49, 29.83], [-0.0, 10.92, 27.62], [3.17, 9.57, 25.94], [-0.66, 7.72, 49.38], [2.66, 7.24, 48.83], [1.33, 9.13, 46.65], [0.67, 5.83, 46.56], [-0.66, 7.72, 46.79], [2.66, 7.25, 44.3], [5.99, 6.78, 43.69], [2.66, 7.25, 41.17], [-0.66, 7.72, 40.56], [0.67, 5.84, 38.31], [1.33, 9.13, 38.31], [2.66, 7.25, 38.3], [-0.66, 7.72, 36.06], [2.66, 7.25, 35.45], [-0.66, 7.72, 32.93], [2.67, 7.25, 32.32], [1.38, 9.16, 30.13], [0.73, 5.84, 30.02], [-0.63, 7.73, 30.12], [2.76, 7.28, 28.06], [5.83, 6.63, 27.54], [5.99, 6.78, 49.38], [-6.65, 11.95, 48.83], [0.0, 2.54, 46.65], [-0.66, 16.18, 46.56], [5.99, 6.78, 46.79], [-6.65, 11.95, 44.3], [-3.32, 11.48, 43.69], [-6.65, 11.95, 41.17], [5.99, 6.78, 40.56], [-0.66, 16.18, 38.31], [0.0, 2.54, 38.31], [-6.65, 11.95, 38.3], [5.99, 6.78, 36.06], [-6.65, 11.95, 35.45], [5.99, 6.78, 32.93], [-6.65, 11.95, 32.32], [0.06, 2.52, 30.06], [-0.72, 16.07, 30.14], [6.0, 6.8, 30.12], [-6.98, 11.52, 27.74], [-3.41, 11.58, 27.28], [0.67, 14.31, 49.38], [-3.99, 8.18, 48.83], [-5.32, 10.07, 46.65], [2.0, 12.42, 46.56], [0.67, 14.3, 46.79], [-3.99, 8.19, 44.3], [-0.66, 7.72, 43.69], [-3.99, 8.19, 41.17], [0.67, 14.3, 40.56], [2.0, 12.42, 38.31], [-5.32, 10.07, 38.31], [-3.99, 8.19, 38.3], [0.67, 14.3, 36.06], [-3.99, 8.19, 35.45], [0.67, 14.3, 32.93], [-3.99, 8.19, 32.32], [-5.39, 10.05, 30.08], [2.05, 12.42, 29.69], [0.69, 14.21, 30.4], [-3.78, 8.37, 28.0], [-0.55, 7.79, 27.2], [3.33, 10.54, 49.38], [-1.33, 4.42, 48.83], [-2.66, 6.31, 46.65], [4.66, 8.66, 46.56], [3.33, 10.54, 46.79], [-1.33, 4.42, 44.3], [2.0, 3.96, 43.69], [-1.33, 4.42, 41.17], [3.33, 10.54, 40.56], [4.66, 8.66, 38.31], [-2.66, 6.31, 38.31], [-1.33, 4.43, 38.3], [3.33, 10.54, 36.06], [-1.33, 4.43, 35.45], [3.33, 10.54, 32.93], [-1.33, 4.42, 32.32], [-2.64, 6.31, 30.11], [4.64, 8.73, 30.09], [3.33, 10.62, 30.45], [-0.99, 4.43, 27.6], [2.32, 4.4, 26.68]], "largest_force_eV_per_A": 0.076}, "notes_on_the_results": {"warnings": ["The joined cell has rearranged, moving an atom of Zn in ZnSe by 2.2 Å and an atom of Sr in Sr₄As₂O by 1.6 Å, and another search could end elsewhere.", "The crystals have begun to react or mix, and the values include that. These atoms have lost at least half of their shortest bonds to their own crystal, and are bonded to the other: 3 Sr of Sr₄As₂O (from O to Se)."]}, "run_times": ["structure search with the learned potential PET-MAD and D3 (246 atoms): 605 s on 16 vCPUs (AMD EPYC).", "r²SCAN+rVV10 potentials and edges of a bulk crystal in our DFT code, 2 runs (2 to 7 atoms): 5 to 9 s each on 16 vCPUs (Intel Xeon).", "HSE06 band edges of a bulk crystal in our DFT code, 2 runs (2 to 7 atoms): 6 to 8 s each on 16 vCPUs (AMD EPYC).", "r²SCAN+rVV10 relaxation of a slab in our DFT code, 3 runs (120 to 246 atoms): 197 to 2,142 s each on 16 vCPUs (Intel Xeon).", "r²SCAN+rVV10 single point of a slab in our DFT code, 3 runs (120 to 246 atoms): 150 to 503 s each on 16 vCPUs (Intel Xeon)."]}